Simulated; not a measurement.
{"formula": "Ba4LuRe2O12", "space_group": "R-3m", "property": "magnetic ground state among collinear orders", "method": {"name": "r²SCAN", "program": "dft", "known_error": "On oxides and halides that come out as metals without a U in our tests, it told rightly whether a magnet has a net moment or is an antiferromagnet in 25 of 44, and gave moments to 32 of 38 that have no magnetic order. Its competing phases and elements may have used any of our builds. Put on one zero, their energies agreed within 0.13 meV per atom in nine of ten, but about one magnetic run in fifty ended in another state."}, "notes": ["The moments are spins alone, and a site's is that within a sphere whose radius is about 0.4 of its atom's shortest bond.", "The values with spin–orbit coupling rest on a further run, with no atom moved and the spins started along c. All the others leave it out.", "The polarisation is averaged over about 0.1 eV.", "Without a U, r²SCAN can turn an insulating oxide or halide with moments into a metal.", "r²SCAN can give a metal moments that are too large, or that the real one lacks, and can choose the wrong order."], "caution": "Some of these results are doubtful; see the notes after them.", "structure": {"cell": {"a": 5.807, "c": 28.079}, "sites": [["Ba", "6c", 0, 0, 0.1336], ["Ba", "6c", 0, 0, 0.2893], ["Lu", "3a", 0, 0, 0], ["Re", "6c", 0, 0, 0.4212], ["O", "18h", 0.1553, 0.8447, 0.622], ["O", "18h", 0.1563, 0.8437, 0.4547]], "relaxed_in": "r²SCAN", "starting_structure": "a guess, made by putting other elements into another crystal's structure, and relaxing or resizing it with learned potentials"}, "values": {"magnetic_order": "ferromagnetic", "kind_of_order_is_decided_in_this_method": true, "net_moment_μB_per_formula_unit": 1.0, "magnetisation_T": 0.043, "site_moments_μB": {"Re": 0.21}, "spin_polarisation_at_fermi_level_percent": 96, "whole_band_gap_of_the_insulating_spin_eV": 2.74, "with_spin_orbit": {"sizes_of_spin_moments_μB": {"Re": 0.19}, "net_spin_moment_μB_per_formula_unit": 0.92}, "without_it_on_the_same_k_points": {"sizes_of_spin_moments_μB": {"Re": 0.21}, "net_spin_moment_μB_per_formula_unit": 1.0}, "list_of_orders": [{"order": "parallel spins", "energy_meV_per_magnetic_atom": 0}, {"order": "spins opposed in none of the Re–Re pairs at 4.43 Å and all at 5.96 Å", "energy_meV_per_magnetic_atom": 12.3}, {"order": "spins opposed in all of the Re–Re pairs at 4.43 Å and none at 5.96 Å", "energy_meV_per_magnetic_atom": 14.0}, {"order": "no moments", "energy_meV_per_magnetic_atom": 23}]}, "ground_state": {"method": "r²SCAN", "program": "dft", "energy_above_hull_meV_per_atom": 0}, "notes_on_the_results": {"notes": ["By their coarse meshes of k-points, the list's energies can be several meV off.", "This is the lowest state found from 14 collinear starts. The list's distances and energies, per Re, are from rougher runs with fewer k-points, on the structure relaxed from parallel spins. With the full k-points, and relaxed only where that promised a gain, the best other state lies 11.9 meV per Re higher.", "The Re ions lie on a symmetry axis and, by a rough count from the net moment, may have their d level partly filled. Uniform strains that split it led to no clearly lower state, but no run started from a Jahn–Teller distortion that alternates from ion to ion. So r²SCAN could have missed a gap that needs such a distortion, or an order of the orbitals or charges.", "The ground state's Fermi level lies about 0.3 eV above a gap of about 2.4 eV, with 1 electron between them for every 19 atoms. It is a half-metal, with its gap in the minority spin.", "Spin–orbit coupling takes the ground state's density of states at the Fermi level from 0.27 to 0.34 per eV per atom."]}}